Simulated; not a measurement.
{"formula": "Ca3GdSb3", "space_group": "Cc", "property": "magnetic ordering temperature, exchange couplings and magnons", "method": {"name": "r²SCAN+rVV10 fit to collinear orders' energies, with a classical Monte Carlo", "program": "The DFT code and UppASD 6.0.2", "known_error": "Our tests had too few crystals with such spins to give its error."}, "notes": ["These values belong to the calculated collinear order, which may well not be the real one, and another order would have others.", "The couplings are from the energies of collinear orders, with the relaxed crystal held. 19 runs were made, in cells of up to 28 atoms. The k-meshes have 24 to 45 points.", "The magnons are from linear spin-wave theory without anisotropy.", "The Curie–Weiss temperature is much rougher than an ordering temperature, and can have the wrong sign where couplings compete.", "A coupling's neighbours are the number of such pairs that an atom of its first site has, on average.", "With the same couplings, quantum spins S would have mean-field and Curie–Weiss temperatures (S + 1)/S times as large as these classical ones.", "The model leaves out the spins' dipolar energy, which matters where they order at a few kelvin.", "The values leave out spin–orbit coupling.", "The remaining notes are on the crystal's structure and ground state.", "Without spin–orbit coupling, a narrow gap in r²SCAN+rVV10 of a compound of Sb, Te, Hg or Tl can be too wide as well as too narrow.", "With spin–orbit coupling a gap in r²SCAN+rVV10 is usually too narrow, so it needn't be nearer the real one than the gap without.", "r²SCAN+rVV10 can choose the wrong magnetic order, or give one to a crystal that really has none."], "caution": "Some of these results are doubtful; see the notes after them.", "values": {"neel_temperature_K": 3.3, "mean_field_temperature_K": 4.9, "curie_weiss_temperature_K": -4.3, "model_keeps_the_order": true, "magnon_bandwidth_meV": 0.42, "fastest_magnon_speed_km_per_s": 0.19, "slowest_magnon_speed_km_per_s": 0.15, "mean_spins_with_what_they_induce_μB": {"Gd": 7.0}, "chief_couplings": [{"pair": "Gd–Gd", "distance_Å": 4.52, "neighbours": 2, "spins": "opposed", "J_meV": -0.13}, {"pair": "Gd–Gd", "distance_Å": 6.2, "neighbours": 2, "spins": "opposed", "J_meV": -0.39}, {"pair": "Gd–Gd", "distance_Å": 8.04, "neighbours": 2, "spins": "opposed", "J_meV": 0.03}, {"pair": "Gd–Gd", "distance_Å": 8.11, "neighbours": 2, "spins": "parallel", "J_meV": 0.07}, {"pair": "Gd–Gd", "distance_Å": 8.16, "neighbours": 2, "spins": "parallel", "J_meV": -0.04}, {"pair": "Gd–Gd", "distance_Å": 9.09, "neighbours": 2, "spins": "opposed", "J_meV": -0.11}]}, "structure": {"cell": {"a": 9.401, "b": 13.217, "c": 8.162, "beta": 125.14}, "sites": [["Ca", "4a", 0, 0.0007, 0], ["Ca", "4a", 0.101, 0.2483, 0.2127], ["Ca", "4a", 0.3149, 0.1791, 0.8486], ["Gd", "4a", 0.0691, 0.4267, 0.854], ["Sb", "4a", 0.2431, 0.3794, 0.6043], ["Sb", "4a", 0.3162, 0.0608, 0.4823], ["Sb", "4a", 0.4287, 0.3106, 0.2246]], "relaxed_in": "r²SCAN+rVV10", "starting_structure": "a guess, made by putting other elements into another crystal's structure, and relaxing or resizing it with learned potentials"}, "ground_state": {"method": "r²SCAN+rVV10", "program": "dft", "energy_above_hull_meV_per_atom": 0, "magnetic_order": "antiferromagnetic"}, "notes_on_the_results": {"notes": ["They are fitted to E = −Σ J e·e over pairs of unit vectors, so a positive J favours parallel spins. There are 8 couplings, out to 9.1 Å, which take in those of longer bonds. Of the couplings, 2 are too small to tell from none, and taken as none. The fit misses the energies by 0.03 meV per spin, where those energies span 1.3 meV per spin. So large a misfit could hide weak couplings that matter, so the results are rough.", "All of one atom's couplings add up to: Gd +1.28 meV. In such a sum each counts as positive where it favours this order. In the model, parallel spins lie 1.2 meV per spin above this order, with the structure held.", "In the model this order is stable against every small turn, so no spiral, canting or other order lies lower."]}, "run_times": {"this_property": ["r²SCAN+rVV10 single point, 19 runs (spin-polarised): from 11 s (14 atoms, 45 k-points) to 88 s (28 atoms, 24 k-points) on 16 vCPUs, summing to 13 min.", "UppASD, classical Heisenberg Monte Carlo temperature scan with the model's ground state and spin waves (2 spins and 12 couplings per cell, supercells of some thousands of spins): 18 s on 16 vCPUs (AMD EPYC).", "Together these used 3.4 vCPU-hours."]}}